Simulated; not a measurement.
{"material": "amorphous Si₁₇Se₈₃", "family": "chalcogenide glasses", "design": {"Ge": 0, "As": 0, "Sb": 0, "Si": 17, "Ga": 0, "chalcogens": {"Se": 100}}, "nominal_atomic_percent": {"Si": 17, "Se": 83.0}, "method": "One small cell of this glass, which a learned potential quenched from the melt. r²SCAN-D3 in the DFT code relaxed the atoms without spin, in a cell whose volume the potential had set, and HSE06 was run on the result. A gap lies between a cell's highest filled and lowest empty levels at Γ. The gap without tail states leaves about four orbitals per hundred atoms out of each band. The formation energy is from the elements' crystals, with no correction. The quench is many orders of magnitude faster than any real melt's, and the glass has no hydrogen or pores, so a deposited film may be denser or lighter. This composition may crystallise or unmix when it is really melted. In tests r²SCAN-D3 lowered the potential's resting cells by 20 to 75 meV/atom, so the potential's structures are approximate.", "check_against_measurements": "None of these values has been checked against measurements.", "atoms_in_the_cell": {"Se": 65, "Si": 13}, "shows_crystalline_order": false, "formation_energy_ev_per_atom": -0.165, "r2scan_gap_ev": 1.523, "r2scan_gap_without_tail_states_ev": 1.992, "hse06_gap_ev": 2.138, "hse06_gap_without_tail_states_ev": 2.65, "relaxation": {"converged": true, "steps": 49, "energy_change_ev": -3.228, "largest_force_left_ev_per_angstrom": 0.043}, "structure_from_the_learned_potential": {"cubic_cell_side_angstrom": 13.632, "positions_angstrom": {"Se": [[3.475, 6.616, 12.33], [4.21, 9.784, 10.556], [3.336, 0.81, 2.655], [11.731, 2.535, 5.163], [6.644, 12.224, 0.996], [13.009, 11.657, 0.457], [8.569, 1.537, 7.139], [10.575, 12.987, 4.161], [13.527, 11.513, 8.613], [8.92, 11.896, 5.43], [0.743, 9.303, 11.689], [4.935, 12.414, 12.998], [12.534, 9.424, 8.242], [2.302, 3.913, 2.36], [12.372, 5.082, 8.962], [8.214, 10.075, 4.091], [11.217, 8.923, 2.153], [8.346, 8.584, 11.178], [12.719, 0.29, 13.577], [7.013, 0.819, 1.543], [6.535, 4.519, 0.94], [9.549, 5.242, 12.934], [12.642, 4.697, 4.993], [7.219, 6.8, 5.67], [9.884, 3.234, 2.522], [0.672, 1.223, 10.053], [12.298, 12.447, 10.392], [2.209, 1.816, 6.115], [8.923, 4.843, 4.041], [1.417, 5.567, 12.88], [9.511, 9.141, 0.539], [5.587, 0.091, 5.578], [12.345, 1.825, 7.366], [2.635, 5.73, 5.716], [4.098, 10.759, 3.988], [4.161, 11.913, 6.039], [6.179, 2.403, 10.028], [1.508, 11.678, 1.442], [0.544, 12.867, 4.902], [1.375, 5.933, 1.545], [13.252, 1.311, 2.004], [11.585, 6.611, 2.083], [10.917, 7.777, 5.605], [10.216, 4.81, 8.067], [1.806, 7.193, 9.042], [12.384, 11.477, 4.218], [8.603, 9.637, 7.656], [10.574, 10.818, 10.779], [9.915, 1.945, 10.369], [2.468, 13.576, 10.904], [8.407, 1.549, 13.375], [3.676, 13.364, 8.864], [2.403, 9.239, 4.559], [8.949, 12.269, 11.635], [4.737, 6.733, 3.043], [8.592, 7.705, 9.015], [5.424, 8.159, 6.522], [5.318, 3.059, 7.917], [11.963, 6.713, 10.605], [1.971, 3.117, 9.463], [6.53, 7.158, 11.832], [7.576, 12.613, 9.738], [5.32, 3.354, 4.452], [7.758, 7.93, 1.562], [4.469, 10.124, 12.872]], "Si": [[13.564, 8.182, 9.886], [3.366, 1.901, 8.108], [2.593, 8.209, 10.916], [10.323, 2.525, 8.198], [1.232, 13.51, 2.812], [7.626, 6.258, 13.615], [8.754, 8.496, 5.67], [8.618, 3.652, 0.646], [3.993, 1.505, 4.738], [8.022, 1.204, 9.328], [10.889, 5.994, 4.183], [3.85, 7.521, 4.982], [3.707, 4.87, 3.893]]}}, "structure_relaxed_by_dft": {"cubic_cell_side_angstrom": 13.632, "positions_angstrom": {"Se": [[3.801, 7.331, 13.163], [4.408, 10.277, 11.163], [3.193, 0.172, 3.053], [11.77, 2.688, 4.889], [7.193, 12.258, 0.638], [12.716, 11.645, 0.673], [8.34, 2.576, 6.925], [10.439, 12.268, 3.52], [13.123, 11.497, 8.664], [8.549, 12.009, 4.883], [0.785, 9.295, 11.932], [5.251, 13.215, 13.178], [12.81, 9.175, 8.392], [2.48, 3.574, 2.501], [12.71, 5.557, 8.259], [7.648, 9.918, 4.27], [10.566, 8.914, 1.796], [7.357, 8.448, 10.365], [13.274, 0.173, 0.005], [8.094, 0.493, 1.613], [6.526, 4.136, 0.153], [9.716, 5.183, 12.678], [12.684, 4.845, 4.58], [7.431, 6.842, 6.398], [9.593, 3.378, 2.472], [0.359, 1.413, 10.199], [12.304, 12.117, 10.77], [2.18, 1.833, 6.308], [8.846, 5.197, 3.816], [2.095, 5.659, 13.194], [9.302, 8.851, 13.488], [5.218, 13.181, 6.091], [12.168, 2.016, 7.098], [2.915, 5.263, 5.945], [3.484, 10.477, 4.174], [3.51, 11.61, 6.307], [6.287, 2.676, 10.128], [1.044, 11.206, 1.95], [0.102, 12.858, 5.305], [1.315, 5.495, 1.732], [13.223, 1.065, 2.196], [11.806, 6.893, 1.957], [10.848, 7.96, 5.393], [10.408, 5.275, 7.902], [2.613, 7.589, 9.448], [12.193, 11.19, 4.671], [9.12, 10.037, 7.657], [10.098, 11.286, 10.965], [9.988, 2.023, 10.032], [1.975, 0.041, 11.181], [9.386, 1.502, 13.47], [3.428, 13.414, 9.275], [2.343, 8.605, 4.972], [8.157, 12.61, 10.97], [5.069, 6.315, 3.385], [9.462, 8.371, 9.269], [5.447, 8.07, 6.814], [5.094, 3.163, 8.144], [12.897, 6.231, 10.53], [1.842, 3.196, 9.702], [6.714, 6.191, 10.555], [7.621, 13.027, 8.708], [5.401, 2.754, 4.423], [7.276, 7.747, 0.396], [3.804, 11.461, 13.199]], "Si": [[0.443, 8.128, 10.011], [3.195, 1.902, 8.406], [2.918, 8.588, 11.481], [10.316, 3.0, 7.985], [0.985, 13.144, 3.202], [7.537, 5.898, 12.691], [8.716, 8.659, 5.861], [8.741, 3.63, 0.372], [3.911, 1.107, 5.016], [7.993, 1.624, 8.985], [10.892, 6.185, 3.935], [4.056, 7.122, 5.272], [3.902, 4.462, 4.032]]}}, "run_times": ["a learned potential's quench at 0.5 K/ps in LAMMPS, 4 melts to a run, 4 runs (400 atoms): 3,689 to 3,974 s each on 4 vCPUs (Intel Xeon).", "a learned potential's quench of 6 small cells in LAMMPS (81 atoms): 253 s on 4 vCPUs (AMD EPYC).", "r²SCAN-D3 relaxation, 6 runs (78 to 82 atoms): 225 to 596 s each on 16 vCPUs (AMD EPYC, Intel Xeon).", "r²SCAN-D3 single point, 6 runs (78 to 82 atoms): 9 to 38 s each on 16 vCPUs (AMD EPYC, Intel Xeon).", "HSE06 single point, 6 runs (78 to 82 atoms): 23 to 60 s each on 16 vCPUs (AMD EPYC, Intel Xeon)."]}